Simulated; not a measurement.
{"title": "Diffusion of P through TaSi₂, as an interstitial", "series": ["Light impurities in TaSi₂, between the sites", "P in silicides, between the sites"], "method": "Plane-wave PAW DFT in VASP 6.6.1, in a neutral periodic cell of the ideal crystal, of fixed size, with no spin–orbit coupling. The supercells have no spin, though PBEsol tested the guest's main structures for a moment. The learned potentials PET-OMat-S 1.0 and PET-MAD-S 1.6 proposed structures and shaped the optimiser's steps, and give none of the values. r²SCAN relaxed them with quicker settings: a coarse 2×2×2 k-mesh, a smearing of 0.2 eV, a cutoff of 400 eV, and softer PAW datasets, some with fewer semicore shells. Those also gave the guest's force constants, by central differences with the host held still. Its final energies are single points at 500 eV, with the recommended or harder datasets, on a 5×4×4 mesh in the coarse mesh's density (Harris's energy), extrapolated from a smearing of 0.1 eV to none. For those each structure was given any symmetry that it had within 0.1 Å, and stretched to those datasets' lattice, which was relaxed at 800 eV. r²SCAN+rVV10, PBEsol and RPBE gave single points at those structures on the coarse mesh, stretched to each one's own lattice (for r²SCAN+rVV10 only to first order, by the pressure), and take r²SCAN's correction for the mesh and its force constants. Each relaxed its own gases and elements.", "search": "Between them the potentials found 24 forms and tried 145 paths. r²SCAN's runs on those that could matter numbered 33 for single points, 2 for relaxations and 9 for searches for saddles. Each new saddle that converged was followed down to its ends. Twenty random cases were searched again, harder and from another seed but with the same potentials. They gave no path that was over 0.02 eV (1%) lower. The guest may push out a host atom that stays near, but the crystal has no other defect. In a real film, grain boundaries are often much faster than the lattice.", "definitions": "A migration barrier is the highest saddle of the lowest path found on which the guest can travel without end in those directions, over its lowest form. Directions are on the conventional cell's three axes. The diffusivity is a lone interstitial's, from harmonic transition-state theory for each hop found, summed over the crystal's network of them. It counts only the guest's own vibrations, and leaves out the host's, tunnelling, recrossing, expansion, melting and changes of phase. The theory fails where a barrier is under a few kT, and an error of 0.1 eV is 0.75 decades at 400 °C. The activation energy and D₀ are those of the tangent to ln D against 1/kT. The permeability is the interstitials' steady flux times a film's thickness, with 1 bar of each named gas on one side and no guest on the other. It assumes a dilute solution, surfaces in equilibrium with the gases, and that no compound of the guest forms, so under a reactive gas it's only a coefficient, to be scaled down to the guest's real activity. A relaxation volume is the defect's swelling of the crystal at a fixed shape: the rise in the cell's pressure times its volume, over the bulk modulus for an even scaling of the perfect crystal. A free crystal's can differ much where the crystal is anisotropic or its atoms shift under pressure, and a small one even in sign. The strain energy is roughly what the even swelling would release, and hasn't been taken off.", "known_errors": "We found no sound measurement for this sort of guest and host, so these values are unchecked. In tests, a still finer mesh moved barriers by up to 0.04 eV (3%) in eight cases, harder datasets at 600 eV by up to 0.01 eV (1%) in six, and a self-consistent density by as much in five. The fine mesh's own correction can be 0.2 eV (about 10%), so the path that the coarse one chose may not be quite the lowest. The cell's size wasn't tested. Relaxation volumes come from the coarse mesh, and were up to 12% off for five interstitials, and probably about 20% for copper's vacancy, though one doubtful test gave 50%. A hop that seemed to lie well under the highest had only one single point, which can miss its top.", "host": {"name": "TaSi₂", "structure": "CrSi₂ type", "space_group": "P6_222 (180)", "r²SCAN lattice constants, Å": [4.782, 4.781, 6.559], "r²SCAN bulk modulus, under a uniform stretch with no relaxation, GPa": 198, "supercell": "162 sites, about 13 Å or more from their images", "formation energy, eV per atom": {"r²SCAN": -0.45, "r²SCAN+rVV10": -0.48, "PBEsol": -0.58, "RPBE": -0.45}, "r²SCAN mean Bader charges, e": {"Ta": 0.93, "Si": -0.47}}, "traps": "In r²SCAN, the Si vacancy binds this guest by 6.00 eV. In r²SCAN, the Ta vacancy binds this guest by 2.83 eV. With vacancies in equilibrium, r²SCAN has at most about 10^-31 of the guests as interstitials at 400 °C. So a measured diffusivity would be that much lower, unless the guest moves faster with vacancies, which wasn't calculated. Such traps lower the effective diffusivity, but not the steady permeation by interstitials.", "values": {"migration barrier along [0 0 1], eV": {"static": {"r²SCAN": 0.8, "r²SCAN+rVV10": 0.79, "PBEsol": 0.66, "RPBE": 0.63}, "with zero-point energies": {"r²SCAN": 0.78, "r²SCAN+rVV10": 0.77, "PBEsol": 0.63, "RPBE": 0.61}}, "migration barrier in all three dimensions, eV": {"note": "In PBEsol this barrier is an estimate, as the highest hop there has no final energy. That hop keeps its height, with the quicker settings, relative to the nearest saddle in energy that has one.", "static": {"r²SCAN": 0.95, "r²SCAN+rVV10": 0.94, "PBEsol": 0.73, "RPBE": 0.73}, "with zero-point energies": {"r²SCAN": 0.93, "r²SCAN+rVV10": 0.92, "PBEsol": 0.71, "RPBE": 0.71}}, "agreement": "r²SCAN, r²SCAN+rVV10, PBEsol and RPBE put the lowest static barrier from 0.63 to 0.80 eV, a spread of 21% of r²SCAN's value.", "diffusivity in the fastest direction": {"direction, in r²SCAN at 400 °C": "along [0 0 1]", "log₁₀ D, with D in m²/s": {"100 °C": {"r²SCAN": -17.1, "r²SCAN+rVV10": -17.0, "PBEsol": -15.3, "RPBE": -14.9}, "400 °C": {"r²SCAN": -12.4, "r²SCAN+rVV10": -12.3, "PBEsol": -11.3, "RPBE": -11.1}, "800 °C": {"r²SCAN": -10.2, "r²SCAN+rVV10": -10.1, "PBEsol": -9.5, "RPBE": -9.4}}, "activation energy at 400 °C, eV": {"r²SCAN": 0.79, "r²SCAN+rVV10": 0.78, "PBEsol": 0.65, "RPBE": 0.63}, "log₁₀ D₀ at 400 °C, with D₀ in m²/s": {"r²SCAN": -6.4, "r²SCAN+rVV10": -6.4, "PBEsol": -6.4, "RPBE": -6.4}}, "diffusivity in the slowest direction": {"direction, in r²SCAN at 400 °C": "within the (0 0 1) plane", "log₁₀ D, with D in m²/s": {"100 °C": {"r²SCAN": -18.8, "r²SCAN+rVV10": -18.6, "PBEsol": -15.8, "RPBE": -15.8}, "400 °C": {"r²SCAN": -13.1, "r²SCAN+rVV10": -13.0, "PBEsol": -11.5, "RPBE": -11.5}, "800 °C": {"r²SCAN": -10.5, "r²SCAN+rVV10": -10.4, "PBEsol": -9.6, "RPBE": -9.5}}, "activation energy at 400 °C, eV": {"r²SCAN": 0.94, "r²SCAN+rVV10": 0.92, "PBEsol": 0.71, "RPBE": 0.71}, "log₁₀ D₀ at 400 °C, with D₀ in m²/s": {"r²SCAN": -6.1, "r²SCAN+rVV10": -6.1, "PBEsol": -6.2, "RPBE": -6.2}}, "log₁₀ of the permeability in the fastest direction, in atoms m⁻¹ s⁻¹": {"under P₂": {"100 °C": {"r²SCAN": -36.6, "r²SCAN+rVV10": -34.3, "PBEsol": -30.3, "RPBE": -37.3}, "400 °C": {"r²SCAN": -12.7, "r²SCAN+rVV10": -11.4, "PBEsol": -9.2, "RPBE": -13.1}, "800 °C": {"r²SCAN": -1.5, "r²SCAN+rVV10": -0.7, "PBEsol": 0.7, "RPBE": -1.8}}, "under PH₃ and H₂": {"100 °C": {"r²SCAN": -43.0, "r²SCAN+rVV10": -40.7, "PBEsol": -38.0, "RPBE": -41.5}, "400 °C": {"r²SCAN": -13.8, "r²SCAN+rVV10": -12.5, "PBEsol": -11.0, "RPBE": -13.0}, "800 °C": {"r²SCAN": -0.1, "r²SCAN+rVV10": 0.7, "PBEsol": 1.6, "RPBE": 0.4}}}}, "the lowest form, in r²SCAN": {"form": "The guest lies 1.71 Å from the nearest site, which is one of Si.", "guest's nearest atoms' distances, Å": {"Si": [2.22, 2.22, 2.22, 2.22], "Ta": [2.65, 2.65, 2.65, 2.65]}, "guest's Bader charge, e": -2.09, "guest's Bader volume, Å³": 17.9, "quanta of the guest's vibrations, meV": [42, 47, 49], "relaxation volume, Å³": 15.9, "strain energy of the fixed cell, eV": 0.07, "atoms around the guest (x y z from it, Å)": "Si 1.64 0.57 -1.39; Si -0.33 1.71 1.39; Si 0.33 -1.71 1.39; Si -1.64 -0.57 -1.39; Ta 2.40 -0.03 1.12; Ta -2.40 0.03 1.12; Ta -1.23 2.06 -1.12; Ta 1.23 -2.06 -1.12"}, "the highest saddle for travel along [0 0 1], in r²SCAN": {"on a hop in which": "an atom of Si moves 1.48 Å and an atom of Si moves 1.46 Å", "form": "The guest is on a site of Si, 0.29 Å from its centre. Site with no atom of its own within 0.7 Å: Si (2.8 Å from the guest). An atom of Si (2.3 Å from the guest) lies off the sites, or shares one. An atom of Si (3.2 Å from the guest) lies off the sites, or shares one.", "guest's nearest atoms' distances, Å": {"Si": [2.26, 2.42, 2.6, 2.82], "Ta": [2.53, 2.55, 2.7, 2.77, 2.89]}, "guest's Bader charge, e": -1.23, "guest's Bader volume, Å³": 16.0, "quanta of the guest's vibrations, meV": [26, 40, 47], "relaxation volume, Å³": 15.7, "strain energy of the fixed cell, eV": 0.07, "atoms around the guest (x y z from it, Å)": "Si -1.40 0.67 1.64; Si 1.07 -0.60 -2.09; Ta -1.33 0.85 -1.97; Ta 2.24 -1.20 0.18; Si -0.16 -2.59 0.20; Ta 1.08 0.82 2.34; Ta -2.50 -1.19 0.22; Si 2.28 1.66 0.20; Ta -0.20 2.87 0.25; Si -1.30 -1.88 -1.99; Si -2.71 1.74 0.03; Si 1.10 2.29 -1.98; Si -0.78 -1.00 2.98; Si 1.17 -2.05 2.32"}, "the highest saddle for travel in all three dimensions, in r²SCAN": {"on a hop in which": "an atom of Si moves 1.25 Å and the guest moves 1.16 Å", "form": "The guest lies 1.43 Å from the nearest site, which is one of Si. Site with no atom of its own within 0.7 Å: Si (1.4 Å from the guest). An atom of Si (2.2 Å from the guest) lies off the sites, or shares one.", "guest's nearest atoms' distances, Å": {"Si": [2.17, 2.21, 2.25, 2.34], "Ta": [2.49, 2.49, 2.55]}, "guest's Bader charge, e": -2.04, "guest's Bader volume, Å³": 16.6, "quanta of the guest's vibrations across the path, meV": [45, 48], "relaxation volume, Å³": 15.4, "strain energy of the fixed cell, eV": 0.06, "atoms around the guest (x y z from it, Å)": "Si 0.55 1.60 -1.35; Si -0.07 -1.95 -1.04; Si 1.42 0.58 1.65; Si -1.27 -1.12 1.61; Ta -2.35 -0.28 -0.78; Ta -1.10 1.79 1.35; Ta 2.41 -0.23 -0.78; Ta 1.21 -2.26 1.36; Ta 0.05 -0.26 -3.04"}, "path": {"about": "These hops can be repeated without end, with any steps between forms that differ by under 0.35 Å, which are taken to have no barrier and aren't listed. Energies here are r²SCAN's with the quicker settings, which can be 0.1 eV or more off, over form A, which is the lowest. A form with no energy wasn't fully relaxed in DFT, and its shape may be a learned potential's.", "forms": {"A": {"energy, eV": 0.0, "form": "The guest lies 1.71 Å from the nearest site, which is one of Si.", "guest's nearest atoms' distances, Å": {"Si": [2.22, 2.22, 2.22, 2.22], "Ta": [2.65, 2.65, 2.65, 2.65]}}, "B": {"energy, eV": null, "form": "The guest is on a site of Si, 0.57 Å from its centre. An atom of Si (2.2 Å from the guest) lies off the sites, or shares one.", "guest's nearest atoms' distances, Å": {"Si": [2.17, 2.31, 2.39, 2.79], "Ta": [2.44, 2.53, 2.7]}}, "C": {"energy, eV": null, "form": "The guest is on a site of Si, 0.06 Å from its centre. An atom of Si (3.6 Å from the guest) lies off the sites, or shares one.", "guest's nearest atoms' distances, Å": {"Si": [2.46, 2.57, 2.69, 2.87, 2.96, 3.18], "Ta": [2.53, 2.58, 2.67, 2.77, 2.81]}}, "D": {"energy, eV": null, "form": "The guest is on a site of Si, 0.01 Å from its centre. An atom of Si (3.7 Å from the guest) lies off the sites, or shares one.", "guest's nearest atoms' distances, Å": {"Ta": [2.56, 2.58, 2.68, 2.7, 2.8], "Si": [2.6, 2.62, 2.62, 2.88, 2.9, 3.18, 3.26]}}, "E": {"energy, eV": null, "form": "The guest is on a site of Si, 0.04 Å from its centre. Site with no atom of its own within 0.7 Å: Si (2.6 Å from the guest). An atom of Si (3.3 Å from the guest) lies off the sites, or shares one. An atom of Si (3.4 Å from the guest) lies off the sites, or shares one.", "guest's nearest atoms' distances, Å": {"Si": [2.57, 2.58, 2.91, 2.91, 3.2, 3.21, 3.25], "Ta": [2.59, 2.59, 2.69, 2.69, 2.81]}}}, "hops": [{"from": "A", "to": "B", "in which": "the guest moves 1.18 Å and an atom of Si moves 1.08 Å", "top, eV": 0.62}, {"from": "B", "to": "C", "in which": "an atom of Si moves 1.48 Å and an atom of Si moves 1.46 Å", "top, eV": 0.81}, {"from": "C", "to": "D", "in which": "an atom of Si moves 1.3 Å and an atom of Si moves 1.2 Å", "top, eV": 0.76}, {"from": "D", "to": "E", "in which": "an atom of Si moves 0.81 Å", "top, eV": 0.64}, {"from": "E", "to": "D", "in which": "an atom of Si moves 0.81 Å", "top, eV": 0.64}, {"from": "D", "to": "C", "in which": "an atom of Si moves 1.3 Å and an atom of Si moves 1.2 Å", "top, eV": 0.76}, {"from": "C", "to": "B", "in which": "an atom of Si moves 1.48 Å and an atom of Si moves 1.46 Å", "top, eV": 0.81}, {"from": "B", "to": "A", "in which": "the guest moves 1.18 Å and an atom of Si moves 1.08 Å", "top, eV": 0.62}]}, "notes_on_the_results": {"doubts": ["At a limiting saddle it's mostly the host's atoms that move, so its prefactor assumes a quantum of 20 meV for them."]}, "run_times": ["a perfect crystal, relaxed in r²SCAN in VASP, 4 runs (1 to 9 atoms): 60 to 698 s each on 32 vCPUs (AMD EPYC, Intel Xeon).", "a perfect crystal, relaxed in PBEsol in VASP, 3 runs (1 to 9 atoms): 35 to 310 s each on 32 vCPUs (AMD EPYC, Intel Xeon).", "a perfect crystal, relaxed in RPBE in VASP, 3 runs (1 to 9 atoms): 33 to 345 s each on 32 vCPUs (AMD EPYC, Intel Xeon).", "a perfect crystal, relaxed in r²SCAN+rVV10 in VASP, 3 runs (1 to 9 atoms): 73 to 308 s each on 32 vCPUs (AMD EPYC, Intel Xeon).", "a reference gas, relaxed in r²SCAN in VASP, with its vibrations, 3 runs (2 to 4 atoms): 186 to 377 s each on 16 vCPUs (AMD EPYC).", "a reference gas, relaxed in PBEsol in VASP, with its vibrations, 3 runs (2 to 4 atoms): 65 to 195 s each on 16 vCPUs (AMD EPYC, Intel Xeon).", "a reference gas, relaxed in RPBE in VASP, with its vibrations, 3 runs (2 to 4 atoms): 90 to 153 s each on 16 vCPUs (AMD EPYC).", "a reference gas, relaxed in r²SCAN+rVV10 in VASP, with its vibrations, 3 runs (2 to 4 atoms): 446 to 859 s each on 16 vCPUs (AMD EPYC).", "single points in r²SCAN and r²SCAN+rVV10 in VASP, with Bader charges by critic2, and r²SCAN's levels on the fine mesh, 8 runs (162 to 163 atoms): 3,279 to 11,719 s each on 32 vCPUs (AMD EPYC, Intel Xeon).", "a PBEsol single point in VASP, on the coarse mesh, 8 runs (162 to 163 atoms): 751 to 1,250 s each on 16 vCPUs (AMD EPYC, Intel Xeon).", "a RPBE single point in VASP, on the coarse mesh, 8 runs (162 to 163 atoms): 912 to 1,235 s each on 16 vCPUs (AMD EPYC, Intel Xeon).", "a search for forms and paths with the learned potential PET-OMat-S 1.0, which only proposes structures (163 atoms): 1,927 s on 8 vCPUs (AMD EPYC).", "a search for forms and paths with the learned potential PET-MAD-S 1.6, which only proposes structures (163 atoms): 2,677 s on 8 vCPUs (AMD EPYC).", "the choice of the next runs, with any further paths from the learned potential PET-OMat-S 1.0, 6 runs: 2 to 5 s each on 4 vCPUs (AMD EPYC, Intel Xeon).", "a r²SCAN single point in VASP, to screen a proposed structure, 33 runs (163 atoms): 718 to 2,534 s each on 16 vCPUs (AMD EPYC, Intel Xeon).", "a r²SCAN relaxation in VASP, with the guest's force constants, 2 runs (163 atoms): 3,228 to 3,250 s each on 32 vCPUs (AMD EPYC).", "a r²SCAN search for a saddle in VASP, with the guest's force constants and a descent to its ends, 9 runs (163 atoms): 4,095 to 11,629 s each on 32 vCPUs (AMD EPYC, Intel Xeon).", "PBEsol single points in VASP, with and without spin, 2 runs (163 atoms): 2,231 to 3,123 s each on 16 vCPUs (AMD EPYC)."]}